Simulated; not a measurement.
{"subject": "a clean grain boundary", "material": "TaN (WC type)", "boundary": "Σ31 (51-60) twin boundary", "method": "Plane-wave PAW DFT in our DFT code, at 0 K, without vibrations or spin–orbit coupling. The cell is a periodic bicrystal of 116 atoms, with two equivalent boundaries about 14 Å apart. r²SCAN relaxed its atoms (to 0.01 eV/Å, from a shaken start in place of the program's test for saddles) and its third vector, with the other two held at r²SCAN's bulk lattice. The boundary's energy is the bicrystal's excess over the perfect crystal, on the same k-points in the plane. The work of separation is the energy to part one boundary into two faces in the same repeat, so it has no plastic work and no larger reconstruction. The faces are as the cut leaves them, and may keep part of the boundary. r²SCAN relaxed the faces on a coarser mesh, and their energy is on the bicrystal's. The values in PBEsol and RPBE are single points on r²SCAN's structures, scaled evenly to each method's own bulk volume. The bicrystal's mesh has 80 k-points, a Gaussian smearing of 0.15 eV is extrapolated to none, and the smooth cutoff's middle is 510 eV in r²SCAN, 480 eV in PBEsol and 480 eV in RPBE. The search for lower electronic states was on for these energies.", "search": "Potentials only proposed the structures. 4,618 trials, many with annealing, varied the grains' slide and the boundary's number of atoms, in repeats of up to 2 coincidence cells, at the crystal's own composition. Most ran on the learned potential NEP89, and the learned potential PET-MAD ranked the best. The first two searches, which were independent, did not end on the same energy. r²SCAN relaxed 4 candidates, and this is the lowest that ended soundly, or the simplest within 0.003 J/m² plus 0.7% of it. The cut is the weakest that the potential found among 88 flat and wavy ones, with the two weakest compared in r²SCAN.", "lab_check": "Our energies of conducting compounds' boundaries have no lab check, as we found no usable measurement.", "our_tests": "These are of samples from all our crystals. Of 62 boundaries searched again, about three times as long and from other seeds, 4 fell by 3 to 5% in energy and no other by over 1%. In 30, grains 1.7 times as thick changed the energy by 1.3% on average (at most 6.5%), and the excess volume by 0.03 Å (10% of its mean). Relaxing 13 again, with no symmetry and the program's own tolerances and test for saddles, left 12 within 0.5%, while one grain of the other transformed. On six, VASP's r²SCAN was within 3% of our DFT code's in the work of separation, and in the energy within 4%, or 0.003 J/m² for a twin of 0.02.", "doubts": ["Its work of separation is an upper bound, as a larger repeat or a further search may find a weaker cut.", "Some of these results are doubtful; see the notes after them."], "geometry": {"relation": "The upper grain is the lower one turned by 180° about the boundary's normal.", "disorientation_deg": 17.9, "lower_grain's_directions": {"x": "[0001]", "y": "[7 -11 4 0]"}, "r²SCAN_lattice_constants_A": [2.937, 2.937, 2.885], "in_series": ["twins by 180° on planes through [0001], at 42.1° (twice the plane's angle to (11-20))"]}, "boundary_energy_J_m2": {"r²SCAN": 2.55, "PBEsol": 2.525, "RPBE": 2.169}, "work_of_separation_J_m2": {"r²SCAN": 3.74, "PBEsol": 3.92, "RPBE": 2.94}, "agreement": "The methods agree on the sign of the boundary's energy, and span 15% of r²SCAN's value. The methods agree on the sign of the work of separation, and span 26% of r²SCAN's value.", "r²SCAN_plain_faces": {"about": "r²SCAN relaxed the perfect crystal's slab, 14 Å thick or more and in its smallest repeat, at the flat cut on this plane that the potential found weakest. Where the grains' planes differ, it's the mean of their two slabs. The work to those faces is the work of that cleaving less the boundary's energy.", "work_of_cleaving_the_perfect_crystal_J_m2": 6.42, "work_of_separation_to_those_faces_J_m2": 3.87}, "r²SCAN_form": {"about": "A bond joins unlike atoms within 2.78 Å, so any between like atoms go uncounted. An atom is disturbed if its nearest shells, of twelve or more atoms, lie, as a root mean square, over a tenth of the shortest bond from their places in either grain. A hole's radius is the distance from its middle to the nearest nucleus. Counts are for one boundary.", "excess_volume_A3_per_A2": 0.38, "repeat_in_coincidence_cells": 1, "repeat's_area_A2": 47.2, "the_boundary's_plane_is": "no mirror or glide plane", "disturbed_atoms_per_nm2": 61.5, "net_bonds_missing_per_nm2": 17.0, "bonds_cut_in_separation_per_nm2": 23.3, "shortest_distances_A": {"bicrystal": {"N–N": 2.57, "N–Ta": 1.98, "Ta–Ta": 2.78}, "bulk": {"N–N": 2.88, "N–Ta": 2.23, "Ta–Ta": 2.88}}, "roomiest_hole's_radius_A": {"bicrystal": 2.23, "bulk": 1.84}}, "r²SCAN_sites": {"about": "The 12 most disturbed of the boundary's unlike sites, and then the bulk's.", "columns": ["element", "height_over_the_boundary_A", "in_each_repeat", "bonds", "shortest_bond_A", "mean_bond_A", "voronoi_volume_A3", "bader_charge_e"], "rows": [["Ta", -1.73, 1, 5, 2.07, 2.25, 12.6, 1.7], ["Ta", 1.0, 1, 4, 1.98, 2.11, 12.6, 1.53], ["Ta", 0.62, 1, 3, 2.08, 2.19, 14.2, 0.82], ["N", -0.39, 1, 6, 2.08, 2.2, 10.2, -1.76], ["N", -0.03, 1, 5, 2.13, 2.23, 12.2, -1.71], ["Ta", -0.48, 1, 6, 2.1, 2.19, 10.2, 1.81], ["N", -1.23, 1, 4, 2.08, 2.12, 11.8, -1.58], ["N", 1.08, 1, 5, 2.1, 2.12, 10.2, -1.61], ["Ta", -0.55, 1, 6, 2.23, 2.31, 12.1, 1.62], ["Ta", -1.18, 1, 4, 2.21, 2.23, 14.2, 1.18], ["N", 1.23, 1, 6, 2.19, 2.24, 11.0, -1.66], ["N", 1.63, 1, 5, 2.16, 2.26, 13.5, -1.63], ["Ta", "bulk", null, 6, 2.23, 2.23, 10.8, 1.66], ["N", "bulk", null, 6, 2.23, 2.23, 10.8, -1.66]]}, "r²SCAN_other_forms": [{"repeat_in_coincidence_cells": 1, "boundary_energy_J_m2": 2.591, "excess_volume_A3_per_A2": 0.22}, {"repeat_in_coincidence_cells": 1, "boundary_energy_J_m2": 2.612, "excess_volume_A3_per_A2": 0.32}], "r²SCAN_structure": {"about": "The relaxed bicrystal, in Cartesian Å. One boundary lies at z = 13.62, and the other at about 0.", "cell": [[2.885, 0.0, 0.0], [0.0, 16.35, 0.0], [0.0, 0.0, 27.247]], "atoms": ["Ta 2.16 3.91 0.62", "Ta 0.72 1.30 1.00", "N 0.72 13.15 1.08", "N 0.72 10.31 1.23", "Ta 2.16 14.71 1.26", "N 0.72 7.49 1.63", "Ta 2.16 11.87 1.99", "Ta 2.16 8.99 2.21", "N 0.72 4.53 2.22", "Ta 2.16 6.15 2.65", "N 0.72 1.60 2.96", "N 0.72 15.05 3.01", "Ta 2.16 3.16 3.30", "N 0.72 12.13 3.63", "Ta 2.16 0.26 3.70", "N 0.72 9.24 3.97", "Ta 2.16 13.73 4.16", "N 0.72 6.37 4.37", "Ta 2.16 10.80 4.64", "N 0.72 3.48 4.95", "Ta 2.16 7.94 5.02", "N 0.72 0.52 5.39", "Ta 2.16 5.06 5.49", "N 0.72 13.98 5.84", "Ta 2.16 2.13 6.01", "N 0.72 11.07 6.32", "Ta 2.16 15.57 6.43", "N 0.72 8.20 6.75", "Ta 2.16 12.66 6.90", "N 0.72 5.33 7.17", "Ta 2.16 9.76 7.39", "N 0.72 2.39 7.65", "Ta 2.16 6.90 7.81", "N 0.72 15.84 8.11", "Ta 2.16 4.00 8.23", "N 0.72 12.92 8.56", "Ta 2.16 1.07 8.75", "N 0.72 10.02 9.10", "Ta 2.16 14.52 9.13", "N 0.72 7.17 9.53", "Ta 2.16 11.61 9.67", "N 0.72 4.28 9.87", "Ta 2.16 8.72 10.20", "N 0.72 1.41 10.33", "Ta 2.16 5.84 10.54", "N 0.72 14.71 10.70", "Ta 2.16 2.92 10.92", "N 0.72 11.90 11.33", "Ta 2.16 13.61 11.80", "Ta 0.72 0.05 11.89", "N 0.72 8.97 12.04", "N 0.72 6.06 12.27", "N 0.72 3.17 12.39", "Ta 2.16 10.60 12.44", "Ta 2.16 7.56 13.08", "Ta 2.16 4.59 13.14", "N 0.72 14.25 13.23", "N 2.16 0.57 13.60", "Ta 0.72 12.44 14.25", "Ta 2.16 15.05 14.62", "N 2.16 3.20 14.71", "N 2.16 6.04 14.85", "Ta 0.72 1.64 14.88", "N 2.16 8.86 15.26", "Ta 0.72 4.48 15.61", "Ta 0.72 7.36 15.84", "N 2.16 11.82 15.84", "Ta 0.72 10.20 16.27", "N 2.16 14.74 16.58", "N 2.16 1.30 16.64", "Ta 0.72 13.19 16.93", "N 2.16 4.22 17.26", "Ta 0.72 16.09 17.33", "N 2.16 7.11 17.60", "Ta 0.72 2.62 17.78", "N 2.16 9.98 18.00", "Ta 0.72 5.55 18.26", "N 2.16 12.87 18.57", "Ta 0.72 8.41 18.64", "N 2.16 15.83 19.02", "Ta 0.72 11.28 19.12", "N 2.16 2.37 19.46", "Ta 0.72 14.22 19.63", "N 2.16 5.28 19.94", "Ta 0.72 0.78 20.06", "N 2.16 8.15 20.37", "Ta 0.72 3.69 20.53", "N 2.16 11.02 20.80", "Ta 0.72 6.59 21.01", "N 2.16 13.96 21.28", "Ta 0.72 9.45 21.44", "N 2.16 0.51 21.73", "Ta 0.72 12.35 21.85", "N 2.16 3.43 22.18", "Ta 0.72 15.28 22.37", "N 2.16 6.33 22.72", "Ta 0.72 1.83 22.76", "N 2.16 9.17 23.15", "Ta 0.72 4.74 23.29", "N 2.16 12.07 23.49", "Ta 0.72 7.63 23.83", "N 2.16 14.94 23.96", "Ta 0.72 10.51 24.16", "N 2.16 1.64 24.32", "Ta 0.72 13.43 24.54", "N 2.16 4.45 24.96", "Ta 0.72 2.74 25.42", "Ta 2.16 16.30 25.52", "N 2.16 7.38 25.66", "N 2.16 10.29 25.89", "N 2.16 13.18 26.02", "Ta 0.72 5.75 26.07", "Ta 0.72 8.79 26.70", "Ta 0.72 11.76 26.76", "N 2.16 2.09 26.85", "N 0.72 15.78 27.22"]}, "notes_on_the_results": {"doubts": ["Few or none of the search's random starts led straight to this form, so a lower one may well exist.", "On average its cut runs about 2 Å to one side of the boundary's plane, so one face may keep most or all of the boundary.", "In r²SCAN, PBEsol and RPBE the cleaved cell is spin-polarised."]}, "run_times": ["search for the boundary's low forms, on the learned potential NEP89 (in LAMMPS) and the learned potential PET-MAD, 4 runs: 1,237 to 1,766 s each on 16 vCPUs (AMD EPYC, Intel Xeon).", "r²SCAN relaxation of the bulk, in our DFT code (2 atoms): 33 s on 16 vCPUs (AMD EPYC).", "r²SCAN relaxation of one form of the boundary, with single points of it and of the perfect crystal, in our DFT code, 3 runs (112 to 116 atoms): 1,355 to 3,354 s each on 16 vCPUs (Intel Xeon, Intel Xeon 6975P-C).", "r²SCAN relaxation of one form of the boundary, with single points of it and of the perfect crystal, in our DFT code (228 atoms): 2,137 s on 32 vCPUs (Intel Xeon).", "r²SCAN single points of the bicrystal and the perfect crystal, in our DFT code, 3 runs (112 to 116 atoms): 3,294 to 12,776 s each on 32 vCPUs (AMD EPYC 9755, Intel Xeon).", "search for the weakest cut, on the learned potential PET-MAD (116 atoms): 199 s on 16 vCPUs (AMD EPYC).", "r²SCAN relaxation and single point of the cleaved cell, in our DFT code (116 atoms): 15,283 s on 32 vCPUs (Intel Xeon).", "r²SCAN relaxation and single point of the cleaved cell, in our DFT code, in which at least one calculation stopped for want of memory (116 atoms): 4,079 s on 32 vCPUs (AMD EPYC 9755).", "r²SCAN relaxation and single point of the cleaved cell, in our DFT code (116 atoms): 681 s on one H100.", "PBEsol relaxation of the bulk, in our DFT code (2 atoms): 27 s on 16 vCPUs (AMD EPYC).", "PBEsol single points of the bicrystal and the perfect crystal, in our DFT code (116 atoms): 1,075 s on 16 vCPUs (Intel Xeon).", "PBEsol single point of the cleaved cell, in our DFT code (116 atoms): 793 s on 32 vCPUs (AMD EPYC).", "RPBE relaxation of the bulk, in our DFT code (2 atoms): 26 s on 16 vCPUs (AMD EPYC).", "RPBE single points of the bicrystal and the perfect crystal, in our DFT code, in which at least one calculation stopped for want of memory: 257 s on 16 vCPUs (Intel Xeon).", "RPBE single points of the bicrystal and the perfect crystal, in our DFT code (116 atoms): 594 s on 32 vCPUs (Intel Xeon).", "RPBE single point of the cleaved cell, in our DFT code (116 atoms): 832 s on 32 vCPUs (Intel Xeon).", "search for the perfect crystal's weakest flat cut, on the learned potential PET-MAD (62 atoms): 93 s on 8 vCPUs (AMD EPYC).", "r²SCAN relaxation and single point of the cleaved cell, in our DFT code (62 atoms): 5,293 s on 16 vCPUs (AMD EPYC)."]}